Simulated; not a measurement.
{"series": "Adsorption of Sn(NMe2)4 on H-ended Si", "what_changes": "the face", "about": "These values are gathered from the members' own records, and the series may have further members that aren't given here. A pair of members is compared in the methods that have both. The methods disagree on it if two put it in opposite orders, each by more than any stated margin, and it's otherwise too close to tell if one is within that margin. Signs are counted likewise. A percentage is null where the mean size is within the margin. Agreement between methods doesn't show that they're right.", "quantities": [{"quantity": "adsorption energy, in eV", "methods_and_checks": ["Plane-wave PAW DFT, with one adsorbate in a periodic slab's cell. A learned potential proposed the poses, r²SCAN+rVV10 relaxed the best, and the other functionals took its lowest structure, which they relaxed again on metals and left as it was elsewhere, so another form may be lower in them. Each value is for the lowest structure found in which the adsorbate stays whole, counted from the clean slab and the free adsorbate, and is negative for binding. A member that reacted in every start, or in effect in its lowest structure, is missing. Reactions weren't searched for and no barrier was calculated, so a member with no remark on a lower product may be only metastable too. Members can also differ in their cell, as each one's coverage shows, and unlike surfaces in their slab's thickness and in how fully they're ended."], "members": [{"member": "Si(100)-(2×1), with one H on each dimer atom", "note": "0.8 per nm²; no bond to the surface; the search also met a lower product of a reaction, at -1.19 eV in r²SCAN+rVV10; its class is unchecked against measurements", "r²SCAN+rVV10": -0.64, "rev-vdW-DF2": -0.6, "RPBE-D3": -0.57, "HSE06-D3": -0.8, "ωB97M-V": -0.8}, {"member": "Si(110), with one H on each top Si atom", "note": "0.8 per nm²; no bond to the surface; its class is unchecked against measurements", "r²SCAN+rVV10": -0.56, "rev-vdW-DF2": -0.56, "RPBE-D3": -0.55, "HSE06-D3": -0.69, "ωB97M-V": -0.7}, {"member": "Si(111), with one H on each top Si atom", "note": "0.9 per nm²; no bond to the surface; its class is unchecked against measurements", "r²SCAN+rVV10": -0.53, "rev-vdW-DF2": -0.54, "RPBE-D3": -0.53, "HSE06-D3": -0.71, "ωB97M-V": -0.67}], "agreement": {"margin": 0.05, "all methods": {"on_each_member's_sign": {"agree": 3, "disagree": 0}, "on_each_pair's_order": {"agree": 0, "disagree": 0, "too_close_to_tell": 3}}, "rev-vdW-DF2 against r²SCAN+rVV10": {"on_each_member's_sign": {"agree": 3, "disagree": 0}, "on_each_pair's_order": {"agree": 1, "disagree": 0, "too_close_to_tell": 2}, "mean_difference": 0.01, "mean_absolute_difference_as_percent_of_the_mean_size": 2.9, "mean_absolute_difference_in_changes_between_members_as_percent_of_their_mean_size": 45.5}, "RPBE-D3 against r²SCAN+rVV10": {"on_each_member's_sign": {"agree": 3, "disagree": 0}, "on_each_pair's_order": {"agree": 0, "disagree": 0, "too_close_to_tell": 3}, "mean_difference": 0.0267, "mean_absolute_difference_as_percent_of_the_mean_size": 4.6, "mean_absolute_difference_in_changes_between_members_as_percent_of_their_mean_size": 63.6}, "HSE06-D3 against r²SCAN+rVV10": {"on_each_member's_sign": {"agree": 3, "disagree": 0}, "on_each_pair's_order": {"agree": 2, "disagree": 0, "too_close_to_tell": 1}, "mean_difference": -0.157, "mean_absolute_difference_as_percent_of_the_mean_size": 27.2, "mean_absolute_difference_in_changes_between_members_as_percent_of_their_mean_size": 45.5}, "ωB97M-V against r²SCAN+rVV10": {"on_each_member's_sign": {"agree": 3, "disagree": 0}, "on_each_pair's_order": {"agree": 2, "disagree": 0, "too_close_to_tell": 1}, "mean_difference": -0.147, "mean_absolute_difference_as_percent_of_the_mean_size": 25.4, "mean_absolute_difference_in_changes_between_members_as_percent_of_their_mean_size": 18.2}}}]}